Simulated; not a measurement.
{"material": "R-3m Sr₃V₂O₈(0001) on Pn-3m SiC₂N₄(111)", "family": "junctions of semiconductors and insulators", "design": {"substrate": "SiC2N4", "film": "Sr3V2O8", "fit": 1}, "method": "One abrupt interface between two stoichiometric slabs in vacuum, at 0 K, with the film strained to the substrate. Indices are on the axes of each space group's standard setting. Each crystal was relaxed beforehand in r²SCAN+rVV10 in VASP. The learned potential PET-MAD ranked its faces and endings, and with D3 chose the arrangement, and but for magnetic metals and some other magnets set the film's thinning and inner displacements and each slab's far face, which DFT holds as they are. r²SCAN+rVV10 in our DFT code (PAW, 480 eV, dipole correction) relaxed up to 6 Å on each side of the interface, and the same atoms of each slab alone, for up to three pairs of endings. The values are those of the pair with the highest work of separation less the cost of its two cuts, which is the potential's less what the bare slabs gain in DFT. That pair's bare substrate is then looked up in a table, made once beforehand, of the slabs that this library's calculations relaxed for the same cut of that face. The lowest in the same cell and on the same k-mesh is taken, unless one on another mesh, or in a smaller cell that tiles this one, is clearly lower. Any with more paired anions is passed over. The table's slab is run as it stands, in this cell and on this k-mesh, and here it's 0.50 J/m² lower than the search's own. So the work of separation, the substrate's bare levels and the dipole are that slab's. The bare film is the search's own, and may not be its lowest. The field that carries the joined cell's band edges to the interface is still fitted with the search's own slab. Band edges are those of the unstrained bulk crystals in HSE06, plus any spin–orbit shift, lined up by the atoms' potentials in each slab's middle, and followed to the interface along any field there. The spin–orbit shifts of Sr₃V₂O₈ are from r²SCAN in VASP.", "check_against_measurements": {"summary": "The valence offsets were compared with published measurements on 103 pairs, whatever face was measured, and the conduction offsets on 40, many of them derived from measured gaps. They were 0.91 and 0.93 eV off (root mean square). Half of the valence offsets were within 0.38 eV, but 19 missed by over 1 eV, and the worst by 3.9 eV. Sorted afterwards, those with a face that is said to be made neutral by a partly filled plane, or with a warning of a field, did no better than predicting no change, and those with a gap of over 6 eV were about 1.2 eV off. The work and the dipole are unchecked. About a fifth of the library was added after this comparison: most of its magnets, ordered alloys and semimetals, every crystal of over 24 atoms, and those with Pr, Nd or a noble gas.", "properties": {"valence offset": {"bar": "missed, with a mean error in a change of 0.92 eV, against a bar of 0.35 and 1.76 for predicting no change", "least_change_taken_as_resolved": "0.95 eV"}, "conduction offset": {"bar": "missed, with a mean error in a change of 0.70 eV, against a bar of 0.35 and 1.42 for predicting no change", "least_change_taken_as_resolved": "0.95 eV"}}}, "known_limit": "Our DFT code often warns that a k-mesh, which is shifted off Γ, lacks the crystal's symmetry. For 107 bulk crystals with that warning, the HSE06 gaps were within 0.1 eV of VASP's. Its effect on the slabs is untested.", "warnings": ["Nothing tests how far the two crystals would react in time, or whether this interface could be grown. Other faces, endings or oxygen contents can give very different values."], "caution": "Some of these results are doubtful; see the notes after them.", "substrate": {"formula": "SiC2N4", "space_group": "Pn-3m", "lattice_lengths_A": [6.639, 6.639, 6.639], "face": "(111)", "cells_in_the_ending": 1, "outer_planes_before_relaxing": "SiN, N₃ at 0.8 Å, C₄ at 1.2 Å, N₃ at 1.6 Å", "on_the_relaxed_bare_face": "each element's outermost atom lies at a depth of 0.0 Å for N, 0.4 Å for C and 0.8 Å for Si", "hse06_gap_eV": 5.56, "r2scan_rvv10_gap_without_spin_orbit_coupling_eV": 4.79, "spin_orbit_coupling_included": false, "bare_ionisation_energy_eV": null, "bare_electron_affinity_eV": null}, "film": {"formula": "Sr3V2O8", "space_group": "R-3m", "lattice_lengths_A": [5.579, 5.579, 20.135], "face": "(0001)", "cells_in_the_ending": 1, "outer_planes_before_relaxing": "Sr, O₃ at 0.6 Å, V at 1.2 Å, SrO at 2.5 Å", "on_the_relaxed_bare_face": "each element's outermost atom lies at a depth of 0.0 Å for Sr, 0.3 Å for O and 1.0 Å for V", "note": "The lattice lengths are the unstrained crystal's, and the bare levels the strained film's.", "hse06_gap_eV": 5.23, "r2scan_rvv10_gap_without_spin_orbit_coupling_eV": 4.06, "spin_orbit_coupling_included": true, "bare_ionisation_energy_eV": 5.24, "bare_electron_affinity_eV": 0.01}, "fit": "3 cells of Sr₃V₂O₈(0001) on 1 of SiC₂N₄(111), with [1-100] along [10-1], in 76.4 Å² and 187 atoms; the film is strained by −2.8% and −2.8% in the plane and +2.1% along its normal", "values": {"valence_offset_eV": -1.6, "conduction_offset_eV": -1.93, "work_of_separation_J_per_m2": 0.93, "shortest_distance_across_A": 1.78, "interface_dipole_eV": null, "alignment": "staggered (type II), with the lower conduction edge in Sr₃V₂O₈ and the higher valence edge in SiC₂N₄"}, "standard_errors": {}, "definitions": {"valence_offset_eV": "The film's valence edge less the substrate's.", "conduction_offset_eV": "The film's conduction edge less the substrate's.", "work_of_separation_J_per_m2": "The energy to part the interface into two relaxed slabs, with the film still strained.", "shortest_distance_across_A": "The shortest distance between an atom of the substrate and one of the film.", "interface_dipole_eV": "How far joining raises the film's levels against the substrate's, from where a common vacuum level puts them."}, "search": ["the learned potential PET-MAD, with D3's dispersion, relaxed 32 placings, and has a work of separation of 1.45 J/m² for this one, against its own bare slabs", "SiC₂N₄ ends, before relaxing and in one cell of its face, in SiN, N₃ at 0.8 Å, C₄ at 1.2 Å, N₃ at 1.6 Å", "Sr₃V₂O₈ ends, before relaxing and in one cell of its face, in Sr, O₃ at 0.6 Å, V at 1.2 Å, SrO at 2.5 Å"], "other_endings": [], "bonding": "shortest distance across 1.78 Å (O–Si, the film's atom first); contacts within 1.17 times their covalent radii and 0.7 Å of both atoms' shortest: O–Si 3.9 per nm² at 1.78–1.81 Å, Sr–N 9.2 per nm² at 2.66–2.93 Å, Sr–C 3.9 per nm² at 2.69–2.83 Å", "structure": {"cell_A": [[9.39, 0.0, 0.0], [-4.695, 8.132, 0.0], [0.0, 0.0, 50.4]], "symbols": "N Si N N N C C C C N N N Si N N Si N N N C C C C N N N Si N N Si N N N C C C C N N N Si N N Si N N N C C C C N N N Si N N Si N N N C C C C N N N Si N Sr O O O V O Sr O V O O O Sr Sr O O O V O Sr O V O O O Sr Sr O O O V O Sr O V O O O Sr Sr O O O V O Sr O V O O O Sr Sr O O O V O Sr O V O O O Sr Sr O O O V O Sr O V O O O Sr Sr O O O V O Sr O V O O O Sr Sr O O O V O Sr O V O O O Sr Sr O O O V O Sr O V O O O Sr", "substrate_atoms": 70, "positions_from_the_learned_potential_A": [[8.86, 0.62, 6.66], [-0.16, 5.29, 8.07], [1.47, 5.18, 8.04], [-1.08, 3.93, 7.85], [-0.88, 6.76, 8.07], [9.13, 0.3, 7.78], [2.37, 4.34, 8.14], [7.15, 3.52, 7.94], [-0.58, 7.96, 8.18], [3.31, 3.6, 8.19], [6.02, 3.11, 7.97], [4.3, 0.99, 8.29], [4.57, 2.59, 8.75], [-4.64, 8.08, 8.95], [4.73, 2.71, 10.39], [-4.69, 8.13, 10.57], [-3.33, 7.33, 11.21], [3.33, 7.34, 11.22], [0.01, 1.57, 11.24], [4.69, 2.71, 11.6], [-2.35, 6.78, 11.6], [2.35, 6.78, 11.6], [-0.0, 2.71, 11.6], [-1.37, 6.21, 12.0], [1.37, 6.21, 12.0], [-0.0, 3.84, 12.0], [0.0, 5.42, 12.56], [4.69, 2.71, 12.81], [0.0, 5.42, 14.24], [4.69, 2.71, 14.48], [6.06, 1.92, 15.04], [3.33, 1.92, 15.04], [4.69, 4.29, 15.04], [0.0, 5.42, 15.44], [7.04, 1.36, 15.44], [2.35, 1.36, 15.44], [4.69, 5.42, 15.44], [8.02, 0.79, 15.84], [1.37, 0.79, 15.84], [4.69, 6.55, 15.84], [0.0, 0.0, 16.4], [0.0, 5.42, 16.64], [0.0, 0.0, 18.07], [-0.0, 5.42, 18.31], [1.37, 4.63, 18.87], [-1.37, 4.63, 18.87], [0.0, 7.0, 18.87], [0.0, 0.0, 19.27], [2.35, 4.07, 19.27], [-2.35, 4.07, 19.27], [4.69, -0.0, 19.27], [3.32, 3.52, 19.7], [6.06, 3.49, 19.65], [4.68, 1.13, 19.68], [4.69, 2.72, 20.27], [4.72, 8.07, 20.47], [4.66, 2.77, 21.98], [-4.22, 7.75, 22.04], [-2.83, 6.78, 22.2], [3.85, 6.95, 22.76], [0.8, 1.15, 22.73], [5.31, 1.92, 22.64], [-1.8, 6.33, 22.68], [2.81, 6.32, 22.88], [0.56, 2.34, 22.92], [-0.75, 6.01, 23.17], [1.92, 5.55, 23.14], [0.22, 3.46, 23.2], [0.49, 5.01, 24.19], [5.89, 1.13, 23.32], [5.19, 2.27, 43.74], [0.49, 7.91, 43.28], [2.66, 0.81, 43.32], [-1.67, 6.23, 43.29], [2.06, 2.27, 42.68], [-4.18, 7.68, 41.42], [-1.08, 7.71, 41.25], [2.09, 2.24, 40.97], [-4.2, 7.69, 39.72], [-2.62, 7.64, 39.11], [-0.26, 6.38, 39.12], [4.36, 0.92, 39.11], [2.06, 2.27, 38.54], [-1.07, 7.69, 37.06], [3.62, 2.39, 36.47], [1.18, 3.56, 36.47], [1.39, 0.86, 36.47], [-4.2, 7.69, 35.84], [-1.06, 7.69, 34.62], [2.06, 2.27, 34.37], [-4.19, 7.69, 34.13], [-1.07, 7.69, 32.9], [0.51, 2.15, 32.27], [2.94, 0.98, 32.28], [2.74, 3.68, 32.28], [-4.2, 7.69, 31.69], [2.06, 2.27, 30.2], [-2.66, 7.79, 29.62], [-0.37, 6.31, 29.61], [4.43, 0.94, 29.55], [-1.1, 7.71, 28.97], [1.99, 2.65, 27.75], [5.11, 2.5, 27.6], [-1.25, 7.75, 27.27], [2.02, 2.56, 26.05], [3.61, 2.37, 25.53], [1.59, 4.12, 25.3], [1.15, 1.22, 25.55], [3.72, 0.06, 24.79], [0.49, 4.98, 43.74], [0.49, 2.49, 43.28], [7.35, 3.52, 43.32], [7.72, 0.81, 43.29], [-2.63, 4.98, 42.68], [5.21, 2.26, 41.42], [-1.08, 2.28, 41.25], [-2.61, 4.95, 40.97], [5.19, 2.27, 39.72], [6.77, 2.22, 39.11], [-0.26, 0.96, 39.12], [-0.34, 3.63, 39.11], [-2.63, 4.98, 38.54], [-1.07, 2.27, 37.06], [-1.07, 5.1, 36.47], [-3.52, 6.27, 36.47], [6.08, 3.57, 36.47], [5.19, 2.27, 35.84], [-1.06, 2.27, 34.62], [-2.64, 4.98, 34.37], [5.2, 2.27, 34.13], [-1.07, 2.27, 32.9], [5.2, 4.86, 32.27], [-1.75, 3.69, 32.28], [-1.96, 6.39, 32.28], [5.19, 2.27, 31.69], [-2.63, 4.98, 30.2], [6.72, 2.25, 29.58], [-0.35, 0.81, 29.55], [-0.27, 3.56, 29.68], [-1.08, 2.23, 28.99], [-2.31, 4.96, 27.7], [0.42, 4.88, 27.7], [-1.03, 2.26, 27.29], [-2.37, 4.91, 26.01], [-0.81, 4.53, 25.31], [-3.11, 6.29, 25.41], [6.07, 3.61, 25.5], [7.92, 1.85, 24.87], [-4.2, 7.69, 43.74], [5.19, 5.2, 43.28], [2.66, 6.23, 43.32], [3.03, 3.52, 43.29], [2.06, 7.69, 42.68], [0.52, 4.97, 41.42], [3.61, 5.0, 41.25], [2.09, 7.66, 40.97], [0.5, 4.98, 39.72], [2.08, 4.93, 39.11], [4.44, 3.67, 39.12], [4.36, 6.34, 39.11], [2.06, 7.69, 38.54], [3.63, 4.98, 37.06], [3.62, 7.81, 36.47], [5.87, 0.85, 36.47], [1.39, 6.28, 36.47], [0.5, 4.98, 35.84], [3.63, 4.98, 34.62], [2.06, 7.69, 34.37], [0.5, 4.98, 34.13], [3.63, 4.98, 32.9], [0.51, 7.57, 32.27], [2.94, 6.4, 32.28], [7.43, 0.97, 32.28], [0.5, 4.98, 31.69], [2.06, 7.69, 30.2], [2.07, 4.96, 29.64], [4.43, 3.65, 29.71], [4.48, 6.35, 29.6], [3.66, 5.0, 29.01], [1.88, 6.98, 27.84], [-4.06, 7.65, 27.42], [3.91, 4.88, 27.31], [1.88, 7.4, 26.22], [3.46, 7.42, 25.63], [5.98, 0.82, 26.08], [0.75, 6.41, 25.28], [4.07, 4.87, 24.8]], "relaxed_positions_A": [[8.86, 0.62, 6.66], [-0.16, 5.29, 8.07], [1.47, 5.18, 8.04], [-1.08, 3.93, 7.85], [-0.88, 6.76, 8.07], [9.13, 0.3, 7.78], [2.37, 4.34, 8.14], [7.15, 3.52, 7.94], [-0.58, 7.96, 8.18], [3.31, 3.6, 8.19], [6.02, 3.11, 7.97], [4.3, 0.99, 8.29], [4.57, 2.59, 8.75], [-4.64, 8.08, 8.95], [4.73, 2.71, 10.39], [-4.69, 8.13, 10.57], [-3.33, 7.33, 11.21], [3.33, 7.34, 11.22], [0.01, 1.57, 11.24], [4.69, 2.71, 11.6], [-2.35, 6.78, 11.6], [2.35, 6.78, 11.6], [0.0, 2.71, 11.6], [-1.37, 6.21, 12.0], [1.37, 6.21, 12.0], [0.0, 3.84, 12.0], [0.0, 5.42, 12.56], [4.69, 2.71, 12.81], [0.0, 5.42, 14.24], [4.69, 2.71, 14.48], [6.06, 1.92, 15.04], [3.33, 1.92, 15.04], [4.69, 4.29, 15.04], [0.0, 5.42, 15.44], [7.04, 1.36, 15.44], [2.35, 1.36, 15.44], [4.69, 5.42, 15.44], [8.02, 0.79, 15.84], [1.37, 0.79, 15.84], [4.69, 6.55, 15.84], [0.0, 0.0, 16.4], [0.0, 5.42, 16.64], [0.0, 0.0, 18.07], [0.0, 5.42, 18.31], [1.37, 4.63, 18.87], [-1.37, 4.63, 18.87], [0.0, 7.0, 18.87], [0.0, 0.0, 19.27], [2.35, 4.07, 19.27], [-2.35, 4.07, 19.27], [4.69, 0.0, 19.27], [3.33, 3.51, 19.69], [6.06, 3.5, 19.67], [4.69, 1.13, 19.69], [4.69, 2.72, 20.27], [4.71, 8.1, 20.47], [4.66, 2.77, 21.98], [-4.34, 7.73, 22.06], [-2.82, 7.01, 22.29], [3.85, 6.67, 22.64], [0.3, 1.08, 22.88], [5.23, 1.86, 22.65], [-1.85, 6.4, 22.72], [2.73, 6.2, 22.83], [0.3, 2.31, 22.95], [-0.85, 5.94, 23.2], [1.78, 5.55, 23.17], [0.14, 3.47, 23.19], [0.38, 4.98, 24.21], [5.72, 1.03, 23.35], [5.08, 2.23, 43.73], [0.39, 7.88, 43.27], [2.55, 0.78, 43.31], [-1.78, 6.19, 43.28], [1.95, 2.23, 42.67], [-4.29, 7.64, 41.41], [-1.19, 7.67, 41.25], [1.98, 2.2, 40.96], [-4.31, 7.66, 39.71], [-2.72, 7.61, 39.1], [-0.36, 6.34, 39.11], [4.25, 0.89, 39.11], [1.95, 2.24, 38.54], [-1.18, 7.66, 37.05], [3.51, 2.36, 36.46], [1.07, 3.52, 36.46], [1.28, 0.83, 36.46], [-4.31, 7.66, 35.83], [-1.17, 7.66, 34.61], [1.95, 2.24, 34.37], [-4.3, 7.66, 34.12], [-1.18, 7.66, 32.9], [0.4, 2.12, 32.27], [2.84, 0.95, 32.27], [2.63, 3.64, 32.27], [-4.31, 7.66, 31.68], [1.95, 2.24, 30.2], [-2.78, 7.78, 29.62], [-0.49, 6.26, 29.62], [4.34, 0.9, 29.56], [-1.21, 7.68, 28.98], [1.93, 2.66, 27.76], [5.0, 2.48, 27.61], [-1.35, 7.7, 27.28], [1.93, 2.54, 26.07], [3.52, 2.34, 25.53], [1.5, 4.09, 25.32], [1.09, 1.17, 25.62], [3.62, 0.03, 24.79], [0.38, 4.94, 43.73], [0.39, 2.45, 43.27], [7.24, 3.49, 43.31], [7.61, 0.77, 43.28], [-2.74, 4.94, 42.67], [5.1, 2.22, 41.41], [-1.19, 2.25, 41.25], [-2.72, 4.91, 40.96], [5.08, 2.24, 39.71], [6.66, 2.19, 39.1], [-0.36, 0.92, 39.11], [-0.44, 3.6, 39.11], [-2.74, 4.95, 38.54], [-1.18, 2.24, 37.05], [-1.18, 5.07, 36.46], [-3.62, 6.24, 36.46], [5.97, 3.54, 36.46], [5.08, 2.24, 35.83], [-1.17, 2.24, 34.61], [-2.74, 4.95, 34.37], [5.09, 2.24, 34.12], [-1.18, 2.24, 32.9], [5.09, 4.83, 32.27], [-1.86, 3.66, 32.27], [-2.07, 6.35, 32.27], [5.08, 2.24, 31.68], [-2.74, 4.95, 30.2], [6.61, 2.25, 29.59], [-0.48, 0.75, 29.54], [-0.34, 3.51, 29.69], [-1.18, 2.19, 28.99], [-2.44, 4.92, 27.71], [0.32, 4.85, 27.71], [-1.13, 2.26, 27.3], [-2.48, 4.85, 26.01], [-0.91, 4.46, 25.33], [-3.22, 6.23, 25.4], [5.96, 3.55, 25.51], [7.79, 1.79, 24.85], [-4.31, 7.65, 43.73], [5.08, 5.16, 43.27], [2.55, 6.2, 43.31], [2.92, 3.48, 43.28], [1.95, 7.65, 42.67], [0.41, 4.93, 41.41], [3.5, 4.96, 41.25], [1.98, 7.62, 40.96], [0.39, 4.95, 39.71], [1.97, 4.9, 39.1], [4.33, 3.63, 39.11], [4.25, 6.31, 39.11], [1.95, 7.66, 38.54], [3.52, 4.95, 37.05], [3.51, 7.78, 36.46], [5.77, 0.81, 36.46], [1.28, 6.25, 36.46], [0.39, 4.95, 35.83], [3.52, 4.95, 34.61], [1.95, 7.66, 34.37], [0.39, 4.95, 34.12], [3.52, 4.95, 32.9], [0.4, 7.54, 32.27], [2.84, 6.37, 32.27], [7.32, 0.93, 32.27], [0.39, 4.95, 31.68], [1.95, 7.66, 30.2], [1.96, 4.95, 29.65], [4.3, 3.61, 29.71], [4.4, 6.29, 29.63], [3.54, 4.97, 29.01], [1.85, 6.93, 27.85], [-4.19, 7.54, 27.42], [3.84, 4.88, 27.32], [1.78, 7.36, 26.22], [3.35, 7.38, 25.59], [5.88, 0.78, 26.12], [0.61, 6.37, 25.32], [3.98, 4.81, 24.76]], "largest_force_eV_per_A": 0.014}, "notes_on_the_results": {"warnings": ["Alone, the slab of SiC₂N₄ has states deep in its gap, as a face that isn't fully reconstructed does. Its bare levels, the dipole and the work may therefore be far from a real surface's, and so may the line-up where the crystals hardly bond.", "The joined cell has rearranged, moving an atom of N in SiC₂N₄ by 2.2 Å, and another search could end elsewhere.", "Alone, the slab of SiC₂N₄ has rearranged, moving an atom of N by 3.1 Å. Its bare levels are that slab's, and the work is measured against it.", "The method joins the film to the table's slab again only where under 0.5 J/m² of work is left, so this joined cell is the search's own, and may not be the lowest. A lower one would have a higher work, and could have another line-up and dipole.", "The comparison with measurements had each search's own bare slabs and joined cell, so it doesn't test a work that is found this way."], "why_null": "Values of bare_ionisation_energy_eV, bare_electron_affinity_eV and interface_dipole_eV that aren't known to be sound are left out."}, "run_times": ["structure search with the learned potential PET-MAD and D3 (187 atoms): 1,076 s on 16 vCPUs (AMD EPYC).", "r²SCAN+rVV10 potentials and edges of a bulk crystal in our DFT code, 2 runs (13 to 14 atoms): 5 to 11 s each on 16 vCPUs (AMD EPYC).", "HSE06 band edges of a bulk crystal in our DFT code, 2 runs (13 to 14 atoms): 7 to 22 s each on 16 vCPUs (AMD EPYC).", "r²SCAN+rVV10 relaxation of a slab in our DFT code, 4 runs (70 to 187 atoms): 61 to 1,325 s each on 16 vCPUs (AMD EPYC, Intel Xeon).", "r²SCAN+rVV10 single point of a slab in our DFT code, 3 runs (70 to 187 atoms): 33 to 290 s each on 16 vCPUs (AMD EPYC).", "r²SCAN+rVV10 single point of the table's slab in our DFT code (70 atoms): 31 s on 16 vCPUs (AMD EPYC).", "HSE06 band edges of SiC₂N₄, at listed points and over the zone, in our DFT code (14 atoms): 13 s on 16 vCPUs (AMD EPYC).", "HSE06 band edges of Sr₃V₂O₈, at listed points and over the zone, in our DFT code (13 atoms): 18 s on 16 vCPUs (AMD EPYC)."]}